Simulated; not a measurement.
{"formula": "Cs2AgPmCl6", "space_group": "Fm-3m", "property": "effective masses", "method": {"name": "r²SCAN+rVV10 without spin–orbit coupling or phonons, as the bare bands' conductivity masses, averaged over each edge's carriers at 300 K", "program": "Our DFT code and BoltzTraP2 26.3.1"}, "notes": ["The distance to the next band is the least at one k-point, among the states within 0.1 eV of the edge.", "Real 4f levels, which are left out, can lie within the gap, and then take the place of a band edge.", "Spin–orbit coupling splits a degenerate valence top, and in our tests on nine cubic crystals made the holes' density-of-states mass 1.8 times lighter.", "The remaining notes are on the crystal's structure and ground state.", "Pm is calculated as trivalent, with its 4f electrons held in the core, so their moment and levels are left out. Its PAW file is pslibrary's, regenerated with an added f projector that was set by agreement with VASP.", "r²SCAN+rVV10 puts Cu's and Ag's filled d levels too high, so such a compound's gap is typically 1 to 2 eV too narrow, and can close."], "caution": "Some of these results are doubtful; see the notes after them.", "values": {"electron_mass_mₑ": 3.9, "electron_density_of_states_mass_mₑ": 7.7, "effective_density_of_conduction_states_at_300_K_per_cm3": 5.3e+20, "conduction_bottom_at": "Γ", "distance_to_the_next_conduction_band_eV": 0.0, "hole_mass_mₑ": 1.0, "hole_density_of_states_mass_mₑ": 8.5, "effective_density_of_valence_states_at_300_K_per_cm3": 6.2e+20, "valence_top_at": "L", "distance_to_the_next_valence_band_eV": 0.0}, "structure": {"cell": {"a": 10.763}, "sites": [["Cs", "8c", 0.25, 0.25, 0.25], ["Ag", "4a", 0, 0, 0], ["Pm", "4b", 0.5, 0.5, 0.5], ["Cl", "24e", 0.25, 0, 0]], "relaxed_in": "r²SCAN+rVV10", "starting_structure": "a guess, made by putting other elements into another crystal's structure, and relaxing or resizing it with learned potentials"}, "ground_state": {"method": "r²SCAN+rVV10", "program": "our DFT code", "energy_above_hull_meV_per_atom": 0, "magnetic_order_without_4f_moments": "none"}, "notes_on_the_results": {"notes": ["Three bands meet at the conduction bottom, to within 5 meV.", "Two bands meet at the valence top, to within 5 meV."], "on_the_method": {"known_error": "We have no test on bands as narrow as its electrons', whose masses depend strongly on the functional, and whose real carriers often hop as small polarons."}}, "run_times": {"this_property": ["Our DFT code, r²SCAN+rVV10 single point with band energies (10 atoms, 3×3×3 k-mesh, bands at 16 k-points): 7 s on 4 vCPUs (Intel Xeon).", "Our DFT code, r²SCAN+rVV10 single point with band energies, 5 runs (10 atoms, 3×3×3 k-mesh): from 5 s (bands at 71 k-points) to 18 s (bands at 320 k-points) on 16 vCPUs (Intel Xeon), summing to 61 s.", "BoltzTraP2, band interpolation and Boltzmann transport (10 atoms, 6 bands, 389 irreducible k-points): 14 s on 4 vCPUs (AMD EPYC).", "Together these used 18 vCPU-minutes."]}}